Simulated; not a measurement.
{"title": "Diffusion of Y through NbO-type WN, as an interstitial", "series": ["Guests in NbO-type WN, between the sites", "Y in conducting nitrides, between the sites"], "method": "Plane-wave PAW DFT in our DFT code, in a neutral periodic cell of the ideal crystal, of fixed size, at 0 K, with no zero-point energy or spin–orbit coupling. The learned potentials PET-MAD-S 1.6 and PET-OMat-S 1.0 proposed starting structures, and give none of the values. r²SCAN relaxed them with quicker settings: a 2×2×2 k-mesh, a smearing of 0.2 eV, coarser grids, larger cores for a host's late metals, and plane waves that fade out around 390 eV. r²SCAN's energies are single points at those structures, on a 6×6×6 mesh (interpolated from a coarser one) with that cutoff at 510 eV and a search for lower electronic and magnetic states, and are extrapolated from a smearing of 0.1 eV to none. PBEsol, RPBE and optB86b-vdW gave single points on the coarse mesh, with spin only where r²SCAN has moments and with those structures stretched to each one's own lattice, and take r²SCAN's correction for the mesh.", "search": "As the barrier was high, each potential led a search of its own. In the one that is kept, the potential found 30 forms and tried 92 paths between them. Over both, r²SCAN made 45 relaxations, screened the saddles that could matter by single points, and made 17 climbing-image elastic bands, from bent starts. No saddle's vibrations were calculated. The search lets the guest push out a host atom that stays near, but adds no other defect to the ideal crystal. This is diffusion through the perfect lattice, while in a real film grain boundaries are often much faster.", "definitions": "The migration barrier is the highest saddle of the lowest path found on which the guest can travel without end, over the defect's lowest form. The highest saddle over the guest's own element is the solution energy plus the barrier. The guest comes from hexagonal close-packed Y. A relaxation volume is by how much the defect would swell a free crystal, and directions are on the conventional cell's three axes.", "known_errors": "Interstitials' barriers in compounds haven't been checked against measurements. In tests, a final mesh 1.6 times as dense moved 9 barriers by 0.01 eV on average (0.4% of their size, and 0.03 eV at most), and 21 vacancies' formation energies by 0.03 eV on average (1.4% of their size, and 0.13 eV at most). Cells of twice the size moved 14 barriers by 0.09 eV on average (3.0% of their size, and 0.39 eV at most), and 12 vacancies' formation energies by 0.07 eV on average (2.3% of their size, and 0.29 eV at most). VASP in our DFT code's place moved 7 barriers by 0.01 eV on average (0.3% of their size, and 0.02 eV at most), and 4 vacancies' formation energies by 0.01 eV on average (0.3% of their size, and 0.02 eV at most). The search can miss a lower path or form. Of 53 routes that a test searched again, twice as hard and with other potentials, 4 ended with a saddle or a resting form over 0.1 eV lower, and 2 with one that much higher, by up to 23% of the barrier. ", "host": {"name": "NbO-type WN", "structure": "NbO type, which is rock salt with ordered vacancies on a quarter of both sites", "space_group": "Pm-3m (221)", "r²SCAN lattice constants, Å": [4.101, 4.101, 4.101], "r²SCAN bulk modulus, GPa": 371, "supercell": "96 sites, at least 11.6 Å from their images", "formation energy, eV per atom": {"r²SCAN": -0.48, "PBEsol": -0.55, "RPBE": -0.24, "optB86b-vdW": -0.54}, "r²SCAN mean Bader charges, e": {"W": 1.51, "N": -1.51}, "r²SCAN chemical potentials, in eV from the pure elements'": {"W-rich": {"W": 0.0, "N": -0.96}, "N-rich": {"W": -0.96, "N": 0.0}}}, "values": {"migration barrier, eV": {"r²SCAN": 6.38, "PBEsol": 6.6, "RPBE": 6.17, "optB86b-vdW": 6.37}, "solution energy, eV": {"r²SCAN": 0.7, "PBEsol": 0.04, "RPBE": 0.69, "optB86b-vdW": 0.06}, "highest saddle over the guest's own element, eV": {"r²SCAN": 7.08, "PBEsol": 6.64, "RPBE": 6.86, "optB86b-vdW": 6.43}, "directions": "That barrier is for travel in all three dimensions.", "agreement": "r²SCAN, PBEsol, RPBE and optB86b-vdW put the migration barrier from 6.17 to 6.60 eV, a spread of 7% of r²SCAN's value."}, "rates": {"about": "Each is log₁₀ of a rate in s⁻¹, as ν exp(−E/kT) with that functional's energy. ν is 3.8 THz, the frequency in a sine-shaped well of the limiting hop's r²SCAN height, length and mass. That leaves out the entropy and the number of equivalent hops, which can add two or more decades, and an error of 0.1 eV is 0.75 decades at 400 °C.", "one interstitial's passages over the highest saddle": {"100 °C": {"r²SCAN": -73.6, "PBEsol": -76.6, "RPBE": -70.8, "optB86b-vdW": -73.4}, "400 °C": {"r²SCAN": -35.2, "PBEsol": -36.8, "RPBE": -33.6, "optB86b-vdW": -35.1}, "800 °C": {"r²SCAN": -17.4, "PBEsol": -18.4, "RPBE": -16.4, "optB86b-vdW": -17.3}}}, "the lowest form, in r²SCAN": {"form": "The guest lies off the sites, 2.05 Å from the nearest.", "guest's nearest atoms' distances, Å": {"N": [2.2, 2.21, 2.21, 2.21, 2.21, 2.21]}, "guest's Bader charge, e": 1.73, "guest's Bader volume, Å³": 9.9, "guest's moment, μB": 0.0, "relaxation volume, Å³": 13.8, "atoms around the guest (x y z from it, Å)": "N 2.20 0.00 0.00; N 0.00 2.21 0.00; N -2.21 0.00 0.00; N 0.00 -2.21 0.00; N 0.00 0.00 -2.21; N 0.00 0.00 2.21; W 0.00 2.11 2.11; W 0.00 -2.11 -2.11; W -2.11 0.00 2.11; W 2.11 0.00 -2.11; W -2.12 0.00 -2.11; W 0.00 2.12 -2.11; W 2.12 0.00 2.11; W 0.00 -2.12 2.11; W 2.13 2.12 0.00; W -2.12 -2.12 0.00; W -2.12 2.12 0.00; W 2.12 -2.13 0.00"}, "the highest saddle, in r²SCAN": {"on a hop in which": "an atom of W moves 2.68 Å", "guest's nearest atoms' distances, Å": {"N": [2.18, 2.22, 2.22, 2.22, 2.23], "W": [2.82]}, "guest's Bader charge, e": 1.64, "guest's Bader volume, Å³": 10.4, "guest's moment, μB": 0.01, "relaxation volume, Å³": 20.1, "atoms around the guest (x y z from it, Å)": "N 2.17 0.01 0.20; N -0.03 -2.21 0.14; N -2.22 0.00 0.13; N -0.02 2.22 0.15; N -0.02 0.00 2.23; W 1.09 0.10 -2.60; W 2.09 -2.04 0.09; W 2.11 2.03 0.28; W -2.16 0.01 -2.00; W -0.26 2.27 -1.91; W -0.07 -2.24 -1.96; W -2.12 -2.11 0.09; W -2.12 2.13 0.08; W -0.03 -2.08 2.23; W -0.02 2.09 2.22; W -2.15 0.00 2.21; W 2.14 0.03 2.25; N 1.98 1.87 -1.91"}, "path": {"about": "Energies here are r²SCAN's with the quicker settings, over form A, which is the lowest with the final ones. These hops can be repeated without end, and each round advances the guest by 5.8 Å along [0 1 -1] on average.", "forms": {"A": {"energy, eV": 0.0, "form": "The guest lies off the sites, 2.05 Å from the nearest."}, "B": {"energy, eV": 2.48, "form": "The guest lies off the sites, 1.87 Å from the nearest. Empty or shared site: N (1.9 Å from the guest). An atom of N (3.5 Å from the guest) lies off the sites, 2.2 Å from an atom of W."}, "C": {"energy, eV": 3.1, "form": "The guest lies off the sites, 1.76 Å from the nearest. Empty or shared sites: N (1.8 Å from the guest), W (2.6 Å from the guest). An atom of N (3.4 Å from the guest) lies off the sites, 2.08 Å from an atom of W. An atom of W (3.4 Å from the guest) lies off the sites, 2.1 Å from an atom of N."}, "D": {"energy, eV": 1.49, "form": "The guest is on a site of W, 0.12 Å from its centre. Empty or shared site: N (2.0 Å from the guest). An atom of N (2.2 Å from the guest) lies off the sites, 2.09 Å from an atom of W. An atom of W (2.8 Å from the guest) lies off the sites, 2.09 Å from an atom of N."}, "E": {"energy, eV": 4.99, "form": "The guest is on a site of W, 0.46 Å from its centre. Empty or shared site: N (2.3 Å from the guest). An atom of N (2.0 Å from the guest) lies off the sites, 1.84 Å from an atom of W. An atom of W (3.0 Å from the guest) lies off the sites, 2.0 Å from an atom of N."}, "F": {"energy, eV": 1.0, "form": "The guest is on a site of W, 0.02 Å from its centre. An atom of W (3.2 Å from the guest) lies off the sites, 2.12 Å from an atom of N."}}, "hops": [{"from": "A", "to": "B", "in which": "an atom of N moves 2.92 Å", "top, eV": 3.78}, {"from": "B", "to": "C", "in which": "an atom of W moves 2.68 Å", "top, eV": 6.48}, {"from": "C", "to": "D", "in which": "the guest moves 2.55 Å", "top, eV": 4.61}, {"from": "D", "to": "E", "in which": "an atom of N moves 1.49 Å", "top, eV": 5.04}, {"from": "E", "to": "F", "in which": "an atom of N moves 1.72 Å", "top, eV": 5.33}, {"from": "F", "to": "E", "in which": "an atom of N moves 1.72 Å", "top, eV": 5.33}, {"from": "E", "to": "D", "in which": "an atom of N moves 1.49 Å", "top, eV": 5.04}, {"from": "D", "to": "C", "in which": "the guest moves 2.55 Å", "top, eV": 4.61}, {"from": "C", "to": "B", "in which": "an atom of W moves 2.68 Å", "top, eV": 6.48}, {"from": "B", "to": "A", "in which": "an atom of N moves 2.92 Å", "top, eV": 3.78}]}, "run_times": ["r²SCAN relaxation of the perfect supercell, in our DFT code (96 atoms): 46 s on 16 vCPUs (AMD EPYC).", "r²SCAN single points at the full cutoff, on the fine mesh with a search for lower electronic states, and on the coarse mesh, in our DFT code (96 atoms): 579 s on 16 vCPUs (AMD EPYC).", "single points in PBEsol, RPBE, optB86b-vdW, in our DFT code (96 atoms): 85 s on 8 vCPUs (AMD EPYC).", "relaxations of a reference crystal or molecule in each functional, in our DFT code, 8 runs (1 to 6 atoms): 8 to 18 s each on 8 vCPUs (AMD EPYC).", "a search for forms and paths with the learned potential PET-OMat-S 1.0, which only proposes structures, 2 runs (97 atoms): 1,005 to 1,165 s each on 8 vCPUs (AMD EPYC, Intel Xeon).", "a stretch of the search for the lowest path, which is many r²SCAN relaxations and elastic bands, in our DFT code, 2 runs (97 atoms): 135 to 240 s each on one H100.", "a search for forms and paths with the learned potential PET-MAD-S 1.6, which only proposes structures (97 atoms): 5,333 s on 8 vCPUs (AMD EPYC).", "r²SCAN single points at the full cutoff, on the fine mesh with a search for lower electronic states, and on the coarse mesh, in our DFT code, 2 runs (97 atoms): 47 to 53 s each on one H100.", "single points in PBEsol, RPBE, optB86b-vdW, in our DFT code (97 atoms): 29 s on one H100."]}